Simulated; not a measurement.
{"formula": "Cs2BaOsO6", "space_group": "Fm-3m", "property": "effective masses", "method": {"name": "r²SCAN without spin–orbit coupling or phonons, as the bare bands' conductivity masses, averaged over each edge's carriers at 300 K", "program": "The DFT code and BoltzTraP2 26.3.1"}, "notes": ["The distance to the next band is the least at one k-point, among the states within 0.1 eV of the edge.", "Spin–orbit coupling on its heavy atoms can change the masses markedly.", "The remaining notes are on the crystal's structure and ground state.", "The gap in r²SCAN is typically 20 to 30% too narrow, by our tests."], "caution": "Some of these results are doubtful; see the notes after them.", "values": {"electron_mass_mₑ": 0.91, "electron_density_of_states_mass_mₑ": 1.9, "effective_density_of_conduction_states_at_300_K_per_cm3": 6.5e+19, "conduction_bottom_at": "X", "distance_to_the_next_conduction_band_eV": 0.61, "hole_mass_mₑ": 5.6, "hole_density_of_states_mass_mₑ": 18, "effective_density_of_valence_states_at_300_K_per_cm3": 1.9e+21, "valence_top_at": "Γ", "distance_to_the_next_valence_band_eV": 0.0}, "structure": {"cell": {"a": 9.008}, "sites": [["Cs", "8c", 0.25, 0.25, 0.25], ["Ba", "4a", 0, 0, 0], ["Os", "4b", 0.5, 0.5, 0.5], ["O", "24e", 0.2943, 0, 0]], "relaxed_in": "r²SCAN", "starting_structure": "a guess, made by putting other elements into another crystal's structure, and relaxing or resizing it with learned potentials"}, "ground_state": {"method": "r²SCAN", "program": "dft", "energy_above_hull_meV_per_atom": 0, "magnetic_order": "none"}, "notes_on_the_results": {"notes": ["Three bands meet at the valence top, to within 5 meV."], "on_the_method": {"known_error": "We have no test on bands as narrow as its holes', whose masses depend strongly on the functional, and whose real carriers often hop as small polarons."}}, "run_times": {"this_property": ["r²SCAN single point with band energies, 4 runs (10 atoms, 4×4×4 k-mesh): from 9 s (bands at 1 k-point) to 21 s (bands at 116 k-points) on 4 vCPUs (Intel Xeon), summing to 52 s.", "r²SCAN single point with band energies, 3 runs (10 atoms, 4×4×4 k-mesh): from 5 s (bands at 168 k-points) to 20 s (bands at 320 k-points) on 16 vCPUs, summing to 34 s.", "BoltzTraP2, band interpolation and Boltzmann transport (10 atoms, 5 bands, 279 irreducible k-points): 15 s on 4 vCPUs (AMD EPYC).", "Together these used 14 vCPU-minutes."]}}